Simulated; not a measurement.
{"material": "I-42m Zr₃GeO₈(001) on Fm-3m CaO(100)", "family": "junctions of semiconductors and insulators", "design": {"substrate": "CaO", "film": "Zr3GeO8", "fit": 1}, "method": "One abrupt interface between two stoichiometric slabs in vacuum, at 0 K, with the film strained to the substrate. Indices are on the axes of each space group's standard setting. Each crystal was relaxed beforehand in r²SCAN+rVV10 in VASP. The learned potential PET-MAD ranked its faces and endings, and with D3 chose the arrangement, and but for magnetic metals and some other magnets set the film's thinning and inner displacements and each slab's far face, which DFT holds as they are. r²SCAN+rVV10 in our DFT code (PAW, 480 eV, dipole correction) relaxed up to 6 Å on each side of the interface, and the same atoms of each slab alone, for up to three pairs of endings. The values are those of the pair with the highest work of separation less the cost of its two cuts, which is the potential's less what the bare slabs gain in DFT. Band edges are those of the unstrained bulk crystals in HSE06, plus any spin–orbit shift from r²SCAN in VASP, lined up by the atoms' potentials in each slab's middle, and followed to the interface along any field there.", "check_against_measurements": {"summary": "The valence offsets were compared with published measurements on 103 pairs, whatever face was measured, and the conduction offsets on 40, many of them derived from measured gaps. They were 0.91 and 0.93 eV off (root mean square). Half of the valence offsets were within 0.38 eV, but 19 missed by over 1 eV, and the worst by 3.9 eV. Sorted afterwards, those with a face that is said to be made neutral by a partly filled plane, or with a warning of a field, did no better than predicting no change, and those with a gap of over 6 eV were about 1.2 eV off. The work and the dipole are unchecked. About a fifth of the library was added after this comparison: most of its magnets, ordered alloys and semimetals, every crystal of over 24 atoms, and those with Pr, Nd or a noble gas.", "properties": {"valence offset": {"bar": "missed, with a mean error in a change of 0.92 eV, against a bar of 0.35 and 1.76 for predicting no change", "least_change_taken_as_resolved": "0.95 eV"}, "conduction offset": {"bar": "missed, with a mean error in a change of 0.70 eV, against a bar of 0.35 and 1.42 for predicting no change", "least_change_taken_as_resolved": "0.95 eV"}}}, "known_limit": "Our DFT code often warns that a k-mesh, which is shifted off Γ, lacks the crystal's symmetry. For 107 bulk crystals with that warning, the HSE06 gaps were within 0.1 eV of VASP's. Its effect on the slabs is untested.", "warnings": ["Nothing tests how far the two crystals would react in time, or whether this interface could be grown. Other faces, endings or oxygen contents can give very different values."], "substrate": {"formula": "CaO", "space_group": "Fm-3m", "lattice_lengths_A": [4.793, 4.793, 4.793], "face": "(100)", "cells_in_the_ending": 1, "outer_planes_before_relaxing": "CaO, CaO at 2.4 Å", "on_the_relaxed_bare_face": "each element's outermost atom lies at a depth of 0.0 Å for Ca and 0.0 Å for O", "hse06_gap_eV": 5.31, "r2scan_rvv10_gap_without_spin_orbit_coupling_eV": 4.16, "spin_orbit_coupling_included": false, "bare_ionisation_energy_eV": 5.2, "bare_electron_affinity_eV": -0.12}, "film": {"formula": "Zr3GeO8", "space_group": "I-42m", "lattice_lengths_A": [5.009, 5.009, 10.454], "face": "(001)", "cells_in_the_ending": 1, "outer_planes_before_relaxing": "O₂, ZrGe at 0.9 Å, O₂ at 1.9 Å, O₂ at 2.6 Å", "on_the_relaxed_bare_face": "each element's outermost atom lies at a depth of 0.0 Å for O, 0.8 Å for Ge and 1.0 Å for Zr", "note": "The lattice lengths are the unstrained crystal's, and the bare levels the strained film's.", "hse06_gap_eV": 5.72, "r2scan_rvv10_gap_without_spin_orbit_coupling_eV": 4.58, "spin_orbit_coupling_included": true, "bare_ionisation_energy_eV": 8.68, "bare_electron_affinity_eV": 2.97}, "fit": "1 cell of Zr₃GeO₈(001) on 2 of CaO(100), with [100] along [001], in 23.0 Å² and 80 atoms; the film is strained by −4.3% and −4.3% in the plane and +3.6% along its normal", "values": {"valence_offset_eV": -2.69, "conduction_offset_eV": -2.29, "work_of_separation_J_per_m2": 0.96, "shortest_distance_across_A": 2.38, "interface_dipole_eV": 0.79, "alignment": "staggered (type II), with the lower conduction edge in Zr₃GeO₈ and the higher valence edge in CaO"}, "standard_errors": {"work_of_separation_J_per_m2": 0.01, "valence_offset_eV": 0.15, "conduction_offset_eV": 0.15, "interface_dipole_eV": 0.06}, "definitions": {"valence_offset_eV": "The film's valence edge less the substrate's.", "conduction_offset_eV": "The film's conduction edge less the substrate's.", "work_of_separation_J_per_m2": "The energy to part the interface into two relaxed slabs, with the film still strained.", "shortest_distance_across_A": "The shortest distance between an atom of the substrate and one of the film.", "interface_dipole_eV": "How far joining raises the film's levels against the substrate's, from where a common vacuum level puts them.", "standard_errors": "Rough allowances for tied endings, a field in a slab, charge in r²SCAN's bands or a semimetal's gap on the k-mesh. They aren't statistical, and leave out the method's own error."}, "search": ["the learned potential PET-MAD, with D3's dispersion, relaxed 32 placings of 2 pairs of endings, and has a work of separation of 1.18 J/m² for this one", "CaO ends, before relaxing and in one cell of its face, in CaO, CaO at 2.4 Å", "Zr₃GeO₈ ends, before relaxing and in one cell of its face, in O₂, ZrGe at 0.9 Å, O₂ at 1.9 Å, O₂ at 2.6 Å"], "other_endings": ["in the same DFT with Zr₃GeO₈ ending in O₂, Zr₂ at 1.0 Å, O₂ at 1.9 Å, O₂ at 2.6 Å, which ranks 0.02 J/m² behind: valence offset −2.99 eV, conduction offset −2.59 eV, dipole +0.67 eV and work of separation 0.94 J/m², with a bare ionisation energy of 8.85 eV for Zr₃GeO₈ and O–Ca nearest across (its joined cell's furthest atom, of O, moved 0.25 Å)", "another pair of endings ties with the first, in this ranking or in the potential's alone, so its values could have come first"], "bonding": "shortest distance across 2.38 Å (O–Ca, the film's atom first); contacts within 1.17 times their covalent radii and 0.7 Å of both atoms' shortest: O–Ca 8.7 per nm² at 2.38 Å", "structure": {"cell_A": [[3.389, 3.389, 0.0], [-3.389, 3.389, 0.0], [0.0, 0.0, 53.76]], "symbols": "Ca O Ca O Ca O Ca O Ca O Ca O Ca O Ca O Ca O Ca O Ca O Ca O Ca O Ca O Ca O Ca O O O Zr Zr O O O O Zr Ge O O O O Zr Zr O O O O Zr Ge O O O O Zr Zr O O O O Zr Ge O O O O Zr Zr O O O O Zr Ge O O", "substrate_atoms": 32, "positions_from_the_learned_potential_A": [[-1.69, 5.08, 6.86], [-0.0, 6.78, 6.89], [0.0, 6.78, 9.22], [1.69, 1.69, 9.23], [1.69, 1.69, 11.62], [0.0, 0.0, 11.62], [0.0, 0.0, 14.01], [1.69, 1.69, 14.01], [1.69, 1.69, 16.41], [0.0, 0.0, 16.41], [-0.0, 0.0, 18.8], [1.69, 1.69, 18.8], [1.69, 1.7, 21.21], [-3.39, 3.39, 21.15], [0.0, 6.77, 23.58], [1.68, 1.7, 23.52], [1.7, 5.08, 6.86], [-0.0, 3.39, 6.89], [0.0, 3.39, 9.22], [1.69, 5.08, 9.23], [1.69, 5.08, 11.62], [0.0, 3.39, 11.62], [0.0, 3.39, 14.01], [1.69, 5.08, 14.01], [1.69, 5.08, 16.41], [0.0, 3.39, 16.41], [-0.0, 3.39, 18.8], [1.69, 5.08, 18.8], [-1.69, 1.7, 21.21], [0.0, 3.4, 21.15], [0.0, 3.4, 23.58], [-1.67, 1.7, 23.51], [-1.79, 4.92, 46.9], [1.85, 4.92, 46.9], [1.73, 3.23, 45.87], [-1.66, 3.23, 45.88], [0.03, 3.55, 44.91], [0.03, 6.3, 44.91], [1.5, 1.53, 44.1], [-1.44, 1.53, 44.1], [0.03, 4.92, 43.17], [0.03, 1.53, 43.16], [0.03, 0.06, 42.21], [0.02, 3.0, 42.21], [1.38, 4.92, 41.45], [-1.32, 4.92, 41.45], [-1.66, 3.23, 40.46], [1.73, 3.22, 40.46], [0.03, 0.18, 39.46], [0.03, 2.88, 39.46], [1.49, 4.92, 38.71], [-1.43, 4.91, 38.71], [0.03, 1.53, 37.75], [0.03, 4.92, 37.75], [0.04, 3.46, 36.79], [0.02, 6.38, 36.79], [1.38, 1.53, 36.04], [-1.32, 1.53, 36.04], [1.73, 3.23, 35.04], [-1.66, 3.22, 35.04], [0.03, 3.57, 34.05], [0.03, 6.27, 34.05], [1.49, 1.54, 33.3], [-1.43, 1.52, 33.3], [0.03, 4.92, 32.34], [0.03, 1.53, 32.34], [0.03, 0.07, 31.36], [0.03, 2.98, 31.35], [1.37, 4.92, 30.6], [-1.31, 4.92, 30.59], [-1.68, 3.22, 29.64], [1.74, 3.22, 29.64], [0.03, 0.37, 28.69], [0.03, 3.05, 28.63], [1.49, 5.11, 27.73], [-1.43, 5.11, 27.73], [0.03, 1.7, 26.97], [0.03, 5.09, 26.75], [0.03, 3.51, 25.96], [0.02, 6.67, 25.97]], "relaxed_positions_A": [[-1.69, 5.08, 6.86], [-0.0, 6.78, 6.89], [0.0, 6.78, 9.22], [1.69, 1.69, 9.23], [1.69, 1.69, 11.62], [0.0, 0.0, 11.62], [0.0, 0.0, 14.01], [1.69, 1.69, 14.01], [1.69, 1.69, 16.41], [0.0, 0.0, 16.41], [0.0, 0.0, 18.8], [1.69, 1.69, 18.8], [1.69, 1.69, 21.19], [-3.39, 3.38, 21.19], [-0.0, 6.77, 23.56], [1.67, 1.69, 23.58], [1.7, 5.08, 6.86], [-0.0, 3.39, 6.89], [0.0, 3.39, 9.22], [1.69, 5.08, 9.23], [1.69, 5.08, 11.62], [0.0, 3.39, 11.62], [0.0, 3.39, 14.01], [1.69, 5.08, 14.01], [1.69, 5.08, 16.41], [0.0, 3.39, 16.41], [0.0, 3.39, 18.8], [1.69, 5.08, 18.8], [-1.69, 1.69, 21.19], [-0.0, 3.39, 21.19], [-0.0, 3.39, 23.56], [-1.67, 1.69, 23.58], [-1.79, 4.95, 46.83], [1.85, 4.95, 46.83], [1.72, 3.26, 45.81], [-1.67, 3.26, 45.81], [0.03, 3.58, 44.85], [0.03, 6.33, 44.85], [1.5, 1.56, 44.04], [-1.44, 1.56, 44.03], [0.03, 4.95, 43.1], [0.03, 1.56, 43.09], [0.03, 0.09, 42.14], [0.02, 3.03, 42.14], [1.38, 4.95, 41.38], [-1.32, 4.95, 41.38], [-1.66, 3.26, 40.39], [1.72, 3.26, 40.39], [0.03, 0.21, 39.4], [0.03, 2.91, 39.4], [1.49, 4.96, 38.64], [-1.43, 4.94, 38.65], [0.03, 1.56, 37.68], [0.03, 4.95, 37.68], [0.04, 3.49, 36.72], [0.02, 6.41, 36.72], [1.38, 1.56, 35.97], [-1.32, 1.56, 35.97], [1.72, 3.26, 34.98], [-1.66, 3.26, 34.97], [0.03, 3.6, 33.98], [0.03, 6.3, 33.98], [1.49, 1.57, 33.23], [-1.43, 1.55, 33.23], [0.03, 4.95, 32.27], [0.03, 1.56, 32.27], [0.03, 0.1, 31.32], [0.02, 3.02, 31.31], [1.38, 4.95, 30.54], [-1.32, 4.96, 30.54], [-1.68, 3.25, 29.56], [1.74, 3.25, 29.55], [0.03, 0.37, 28.63], [0.03, 3.02, 28.59], [1.49, 5.09, 27.7], [-1.42, 5.09, 27.7], [0.03, 1.69, 26.88], [0.03, 5.07, 26.69], [0.02, 3.5, 25.93], [0.03, 6.66, 25.94]], "largest_force_eV_per_A": 0.072}, "notes_on_the_results": {"warnings": ["In the slab of Zr₃GeO₈, the elements' potentials have shifted from the bulk's by amounts that differ by 0.53 eV, and their mean places its edges."]}, "run_times": ["structure search with the learned potential PET-MAD and D3 (80 atoms): 205 s on 16 vCPUs (Intel Xeon).", "r²SCAN+rVV10 potentials and edges of a bulk crystal in our DFT code, 2 runs (2 to 12 atoms): 4 to 9 s each on 16 vCPUs (AMD EPYC, Intel Xeon).", "HSE06 band edges of a bulk crystal in our DFT code, 2 runs (2 to 12 atoms): 9 to 13 s each on 16 vCPUs (AMD EPYC).", "r²SCAN+rVV10 relaxation of a slab in our DFT code, 5 runs (32 to 80 atoms): 27 to 548 s each on 16 vCPUs (AMD EPYC, Intel Xeon).", "r²SCAN+rVV10 single point of a slab in our DFT code, 5 runs (32 to 80 atoms): 15 to 152 s each on 16 vCPUs (AMD EPYC, Intel Xeon)."]}